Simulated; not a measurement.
{"material": "P-3m1 SrMg₂Sb₂(0001) on I4/mmm Ba₂SnO₄(001)", "family": "junctions of semiconductors and insulators", "design": {"substrate": "Ba2SnO4", "film": "SrMg2Sb2", "fit": 1}, "method": "One abrupt interface between two stoichiometric slabs in vacuum, at 0 K, with the film strained to the substrate. Indices are on the axes of each space group's standard setting. Each crystal was relaxed beforehand in r²SCAN+rVV10 in VASP. The learned potential PET-MAD ranked its faces and endings, and with D3 chose the arrangement, and but for magnetic metals and some other magnets set the film's thinning and inner displacements and each slab's far face, which DFT holds as they are. r²SCAN+rVV10 in our DFT code (PAW, 480 eV, dipole correction) relaxed up to 6 Å on each side of the interface, and the same atoms of each slab alone, for up to three pairs of endings. The values are those of the pair with the highest work of separation less the cost of its two cuts, which is the potential's less what the bare slabs gain in DFT. Band edges are those of the unstrained bulk crystals in HSE06, plus any spin–orbit shift from r²SCAN in VASP, lined up by the atoms' potentials in each slab's middle, and followed to the interface along any field there.", "check_against_measurements": {"summary": "The valence offsets were compared with published measurements on 103 pairs, whatever face was measured, and the conduction offsets on 40, many of them derived from measured gaps. They were 0.91 and 0.93 eV off (root mean square). Half of the valence offsets were within 0.38 eV, but 19 missed by over 1 eV, and the worst by 3.9 eV. Sorted afterwards, those with a face that is said to be made neutral by a partly filled plane, or with a warning of a field, did no better than predicting no change, and those with a gap of over 6 eV were about 1.2 eV off. The work and the dipole are unchecked. About a fifth of the library was added after this comparison: most of its magnets, ordered alloys and semimetals, every crystal of over 24 atoms, and those with Pr, Nd or a noble gas.", "properties": {"valence offset": {"bar": "missed, with a mean error in a change of 0.92 eV, against a bar of 0.35 and 1.76 for predicting no change", "least_change_taken_as_resolved": "0.95 eV"}, "conduction offset": {"bar": "missed, with a mean error in a change of 0.70 eV, against a bar of 0.35 and 1.42 for predicting no change", "least_change_taken_as_resolved": "0.95 eV"}}}, "known_limit": "Our DFT code often warns that a k-mesh, which is shifted off Γ, lacks the crystal's symmetry. For 107 bulk crystals with that warning, the HSE06 gaps were within 0.1 eV of VASP's. Its effect on the slabs is untested.", "warnings": ["Nothing tests how far the two crystals would react in time, or whether this interface could be grown. Other faces, endings or oxygen contents can give very different values."], "caution": "Some of these results are doubtful; see the notes after them.", "substrate": {"formula": "Ba2SnO4", "space_group": "I4/mmm", "lattice_lengths_A": [4.144, 4.144, 13.277], "face": "(001)", "cells_in_the_ending": 1, "outer_planes_before_relaxing": "BaO, SnO₂ at 2.1 Å", "on_the_relaxed_bare_face": "each element's outermost atom lies at a depth of 0.0 Å for O, 0.1 Å for Ba and 2.0 Å for Sn", "hse06_gap_eV": 4.42, "r2scan_rvv10_gap_without_spin_orbit_coupling_eV": 3.47, "spin_orbit_coupling_included": true, "bare_ionisation_energy_eV": 4.86, "bare_electron_affinity_eV": 0.43}, "film": {"formula": "SrMg2Sb2", "space_group": "P-3m1", "lattice_lengths_A": [4.714, 4.714, 7.824], "face": "(0001)", "cells_in_the_ending": 1, "outer_planes_before_relaxing": "Mg, Sb at 0.9 Å, Sr at 2.9 Å", "on_the_relaxed_bare_face": "each element's outermost atom lies at a depth of 0.0 Å for Mg, 0.5 Å for Sb and 2.6 Å for Sr", "note": "The lattice lengths are the unstrained crystal's, and the bare levels the strained film's.", "hse06_gap_eV": 1.29, "r2scan_rvv10_gap_without_spin_orbit_coupling_eV": 1.3, "spin_orbit_coupling_included": true, "bare_ionisation_energy_eV": 4.16, "bare_electron_affinity_eV": 2.87}, "fit": "7 cells of SrMg₂Sb₂(0001) on 8 of Ba₂SnO₄(001), with [1-100] along [010], in 137.4 Å² and 273 atoms; the film is strained by +1.5% and +0.5% in the plane and −0.5% along its normal", "values": {"valence_offset_eV": 3.38, "conduction_offset_eV": 0.25, "work_of_separation_J_per_m2": 1.01, "shortest_distance_across_A": 1.96, "interface_dipole_eV": 2.69, "alignment": "staggered (type II), with the lower conduction edge in Ba₂SnO₄ and the higher valence edge in SrMg₂Sb₂"}, "standard_errors": {}, "definitions": {"valence_offset_eV": "The film's valence edge less the substrate's.", "conduction_offset_eV": "The film's conduction edge less the substrate's.", "work_of_separation_J_per_m2": "The energy to part the interface into two relaxed slabs, with the film still strained.", "shortest_distance_across_A": "The shortest distance between an atom of the substrate and one of the film.", "interface_dipole_eV": "How far joining raises the film's levels against the substrate's, from where a common vacuum level puts them."}, "search": ["the learned potential PET-MAD, with D3's dispersion, relaxed 32 placings, and has a work of separation of 1.18 J/m² for this one", "Ba₂SnO₄ ends, before relaxing and in one cell of its face, in BaO, SnO₂ at 2.1 Å", "SrMg₂Sb₂ ends, before relaxing and in one cell of its face, in Mg, Sb at 0.9 Å, Sr at 2.9 Å"], "other_endings": [], "bonding": "shortest distance across 1.96 Å (Mg–O, the film's atom first); contacts within 1.17 times their covalent radii and 0.7 Å of both atoms' shortest: Mg–O 4.4 per nm² at 1.96–2.05 Å, Sb–Ba 6.6 per nm² at 3.44–3.98 Å, Mg–Ba 1.5 per nm² at 3.54–3.96 Å", "structure": {"cell_A": [[-8.288, 0.0, 0.0], [-4.144, -16.575, 0.0], [0.0, 0.0, 53.76]], "symbols": "O Ba Sn O O Ba O O Ba Sn O O Ba O O Ba Sn O O Ba O O Ba Sn O O Ba O O Ba Sn O O Ba O O Ba Sn O O Ba O O Ba Sn O O Ba O O Ba Sn O O Ba O O Ba Sn O O Ba O O Ba Sn O O Ba O O Ba Sn O O Ba O O Ba Sn O O Ba O O Ba Sn O O Ba O O Ba Sn O O Ba O O Ba Sn O O Ba O O Ba Sn O O Ba O O Ba Sn O O Ba O O Ba Sn O O Ba O O Ba Sn O O Ba O O Ba Sn O O Ba O O Ba Sn O O Ba O O Ba Sn O O Ba O O Ba Sn O O Ba O O Ba Sn O O Ba O Mg Sb Sr Sb Mg Mg Sb Sr Sb Mg Mg Sb Sr Sb Mg Mg Sb Sr Sb Mg Mg Sb Sr Sb Mg Mg Sb Sr Sb Mg Mg Sb Sr Sb Mg Mg Sb Sr Sb Mg Mg Sb Sr Sb Mg Mg Sb Sr Sb Mg Mg Sb Sr Sb Mg Mg Sb Sr Sb Mg Mg Sb Sr Sb Mg Mg Sb Sr Sb Mg Mg Sb Sr Sb Mg Mg Sb Sr Sb Mg Mg Sb Sr Sb Mg Mg Sb Sr Sb Mg Mg Sb Sr Sb Mg Mg Sb Sr Sb Mg Mg Sb Sr Sb Mg", "substrate_atoms": 168, "positions_from_the_learned_potential_A": [[-8.29, -12.43, 6.51], [-6.22, -10.36, 6.61], [-8.29, -12.43, 8.55], [-6.22, -12.43, 8.56], [-8.29, -10.36, 8.56], [-6.22, -10.36, 10.5], [-8.29, -12.43, 10.62], [-6.22, -10.36, 13.12], [-8.29, -12.43, 13.24], [-6.22, -10.36, 15.19], [-8.29, -10.36, 15.19], [-6.22, -12.43, 15.19], [-4.14, -8.29, 17.14], [-6.22, -10.36, 17.26], [-8.31, -12.44, 19.8], [-6.23, -10.36, 19.85], [-8.27, -12.43, 21.86], [-6.22, -12.43, 21.76], [-8.28, -10.36, 21.94], [-6.07, -10.36, 23.73], [-4.16, -8.35, 23.77], [-8.29, -8.28, 6.51], [-6.22, -6.22, 6.61], [-8.29, -8.29, 8.55], [-6.22, -8.29, 8.56], [-8.29, -6.21, 8.56], [-6.22, -6.22, 10.5], [-8.29, -8.28, 10.62], [-6.22, -6.22, 13.12], [-8.29, -8.29, 13.24], [-6.22, -6.22, 15.19], [-8.29, -6.22, 15.19], [-6.22, -8.29, 15.19], [-4.14, -4.14, 17.14], [-6.22, -6.22, 17.26], [-8.31, -8.29, 19.8], [-6.23, -6.22, 19.85], [-8.27, -8.3, 21.86], [-6.22, -8.3, 21.76], [-8.29, -6.22, 21.95], [-6.17, -6.32, 23.69], [-4.23, -4.24, 23.96], [-8.29, -4.14, 6.51], [-6.22, -2.07, 6.61], [-8.29, -4.14, 8.55], [-6.22, -4.14, 8.56], [-8.29, -2.07, 8.56], [-6.22, -2.07, 10.5], [-8.29, -4.14, 10.62], [-6.22, -2.07, 13.12], [-8.29, -4.14, 13.24], [-6.22, -2.07, 15.19], [-8.29, -2.07, 15.19], [-6.22, -4.14, 15.19], [-4.14, -0.0, 17.14], [-6.22, -2.07, 17.26], [-8.32, -4.15, 19.82], [-6.22, -2.07, 19.86], [-8.3, -4.15, 21.88], [-6.22, -4.16, 21.85], [-8.29, -2.06, 21.89], [-6.23, -2.04, 23.7], [-4.12, -0.13, 24.0], [-4.15, -12.43, 6.51], [-10.36, -10.36, 6.61], [-4.15, -12.43, 8.55], [-10.36, -12.43, 8.56], [-4.15, -10.36, 8.56], [-10.36, -10.36, 10.5], [-4.14, -12.43, 10.62], [-10.36, -10.36, 13.12], [-4.14, -12.43, 13.24], [-10.36, -10.36, 15.19], [-4.14, -10.36, 15.19], [-10.36, -12.43, 15.19], [-8.29, -8.29, 17.14], [-10.36, -10.36, 17.26], [-4.09, -12.5, 19.74], [-10.32, -10.36, 19.85], [-4.12, -12.42, 21.77], [-10.31, -12.44, 21.9], [-4.1, -10.36, 21.68], [-10.42, -10.36, 23.82], [-8.19, -8.26, 24.02], [-4.15, -8.28, 6.51], [-2.07, -6.22, 6.61], [-4.15, -8.29, 8.55], [-2.07, -8.29, 8.56], [-4.15, -6.21, 8.56], [-2.08, -6.22, 10.5], [-4.14, -8.28, 10.62], [-2.07, -6.22, 13.12], [-4.14, -8.29, 13.24], [-2.07, -6.22, 15.19], [-4.14, -6.22, 15.19], [-10.36, -8.29, 15.19], [-8.29, -4.14, 17.14], [-2.07, -6.22, 17.26], [-4.09, -8.23, 19.73], [-2.05, -6.22, 19.87], [-4.12, -8.3, 21.77], [-10.31, -8.29, 21.91], [-4.12, -6.21, 21.82], [-2.14, -6.36, 23.85], [-8.26, -4.02, 24.0], [-4.15, -4.14, 6.51], [-2.07, -2.07, 6.61], [-4.15, -4.14, 8.55], [-2.07, -4.14, 8.56], [-4.15, -2.07, 8.56], [-2.08, -2.07, 10.5], [-4.14, -4.14, 10.62], [-2.07, -2.07, 13.12], [-4.14, -4.14, 13.24], [-2.07, -2.07, 15.19], [-4.14, -2.07, 15.19], [-2.07, -4.14, 15.19], [-0.0, -0.0, 17.14], [-2.07, -2.07, 17.26], [-4.13, -4.12, 19.78], [-2.08, -2.08, 19.86], [-4.15, -4.17, 21.83], [-2.08, -4.15, 21.95], [-4.15, -2.09, 21.89], [-2.09, -2.11, 23.7], [-4.23, -16.49, 23.96], [-8.29, -16.57, 6.51], [-6.22, -14.5, 6.61], [-8.29, -16.57, 8.55], [-6.22, -16.57, 8.56], [-8.29, -14.5, 8.56], [-6.22, -14.5, 10.5], [-8.29, -16.57, 10.62], [-6.22, -14.5, 13.12], [-8.29, -16.58, 13.24], [-6.22, -14.5, 15.19], [-8.29, -14.5, 15.19], [-6.22, -16.58, 15.19], [-4.14, -12.43, 17.14], [-6.22, -14.5, 17.26], [-4.17, -0.0, 19.82], [-6.22, -14.51, 19.85], [-8.29, -16.57, 21.88], [-6.22, -16.57, 21.86], [-8.29, -14.51, 21.95], [-6.17, -14.4, 23.7], [-4.16, -12.37, 23.77], [-4.15, -16.57, 6.51], [-10.36, -14.5, 6.61], [-4.15, -16.57, 8.55], [-10.36, -16.57, 8.56], [-4.15, -14.5, 8.56], [-10.36, -14.5, 10.5], [-4.14, -16.57, 10.62], [-10.36, -14.5, 13.12], [-12.43, -16.58, 13.24], [-10.36, -14.5, 15.19], [-4.14, -14.5, 15.19], [-10.36, -16.58, 15.19], [-8.29, -12.43, 17.14], [-10.36, -14.5, 17.26], [-8.27, -0.03, 19.78], [-10.34, -14.51, 19.87], [-4.15, -16.56, 21.83], [-6.22, -0.0, 21.94], [-4.12, -14.51, 21.83], [-10.42, -14.37, 23.85], [-8.19, -12.47, 24.02], [-2.38, -3.27, 47.25], [-3.76, -0.9, 46.72], [-0.99, -0.9, 44.63], [-2.38, -3.27, 42.65], [-3.77, -0.9, 41.76], [-2.38, -3.27, 39.75], [-3.76, -0.9, 38.87], [-1.0, -0.9, 36.87], [-2.38, -3.27, 34.87], [-3.77, -0.9, 33.98], [-2.38, -3.27, 31.97], [-3.76, -0.9, 31.09], [-1.01, -0.87, 29.14], [-2.36, -3.0, 27.1], [-4.05, -0.32, 25.94], [-6.52, -5.63, 47.25], [-7.91, -3.27, 46.72], [-5.14, -3.27, 44.63], [-6.52, -5.64, 42.65], [-7.91, -3.27, 41.76], [-6.52, -5.63, 39.75], [-7.91, -3.27, 38.87], [-5.14, -3.27, 36.87], [-6.52, -5.64, 34.87], [-7.91, -3.27, 33.98], [-6.52, -5.63, 31.97], [-7.91, -3.27, 31.09], [-5.15, -3.3, 29.14], [-6.56, -5.73, 27.11], [-8.19, -3.83, 25.94], [-6.52, -10.37, 47.25], [-7.91, -8.0, 46.72], [-5.14, -8.0, 44.63], [-6.52, -10.37, 42.65], [-7.91, -8.0, 41.76], [-6.52, -10.37, 39.75], [-7.91, -8.0, 38.87], [-5.14, -8.0, 36.87], [-6.52, -10.37, 34.87], [-7.91, -8.0, 33.98], [-6.52, -10.37, 31.97], [-7.91, -8.0, 31.09], [-5.14, -7.93, 29.06], [-6.55, -10.37, 27.19], [-8.07, -8.22, 26.0], [-2.38, -8.0, 47.25], [-3.76, -5.64, 46.72], [-9.28, -5.64, 44.63], [-2.38, -8.0, 42.65], [-3.77, -5.64, 41.76], [-2.38, -8.0, 39.75], [-3.76, -5.63, 38.87], [-9.29, -5.64, 36.87], [-2.38, -8.0, 34.87], [-3.77, -5.64, 33.98], [-2.38, -8.0, 31.97], [-3.76, -5.63, 31.09], [-9.35, -5.64, 29.0], [-2.37, -7.99, 27.12], [-4.37, -4.36, 25.87], [-6.52, -15.11, 47.25], [-7.91, -12.74, 46.72], [-5.14, -12.74, 44.63], [-6.52, -15.11, 42.65], [-7.91, -12.74, 41.76], [-6.52, -15.11, 39.75], [-7.91, -12.74, 38.87], [-5.14, -12.74, 36.87], [-6.52, -15.11, 34.87], [-7.91, -12.74, 33.98], [-6.52, -15.11, 31.97], [-7.91, -12.74, 31.09], [-5.14, -12.81, 29.06], [-6.56, -15.01, 27.11], [-8.07, -12.52, 26.0], [-10.66, -12.74, 47.25], [-3.76, -10.37, 46.72], [-9.28, -10.37, 44.63], [-10.67, -12.74, 42.65], [-3.77, -10.37, 41.76], [-10.66, -12.74, 39.75], [-3.76, -10.37, 38.87], [-9.29, -10.37, 36.87], [-10.67, -12.74, 34.87], [-3.77, -10.37, 33.98], [-10.66, -12.74, 31.97], [-3.76, -10.37, 31.09], [-9.25, -10.37, 29.09], [-10.66, -12.75, 27.12], [-3.77, -10.37, 26.96], [-6.52, -0.9, 47.25], [-12.05, -15.11, 46.72], [-9.28, -15.11, 44.63], [-6.52, -0.9, 42.65], [-12.05, -15.11, 41.76], [-6.52, -0.9, 39.75], [-12.05, -15.11, 38.87], [-9.29, -15.11, 36.87], [-6.52, -0.9, 34.87], [-12.05, -15.11, 33.98], [-6.52, -0.9, 31.97], [-12.05, -15.11, 31.09], [-9.35, -15.11, 29.01], [-6.51, -1.15, 27.1], [-4.37, -16.37, 25.87]], "relaxed_positions_A": [[-8.29, -12.43, 6.51], [-6.22, -10.36, 6.61], [-8.29, -12.43, 8.55], [-6.22, -12.43, 8.56], [-8.29, -10.36, 8.56], [-6.22, -10.36, 10.5], [-8.29, -12.43, 10.62], [-6.22, -10.36, 13.12], [-8.29, -12.43, 13.24], [-6.22, -10.36, 15.19], [-8.29, -10.36, 15.19], [-6.22, -12.43, 15.19], [-4.14, -8.29, 17.14], [-6.22, -10.36, 17.26], [-8.3, -12.44, 19.78], [-6.24, -10.36, 19.87], [-8.27, -12.42, 21.86], [-6.22, -12.42, 21.73], [-8.28, -10.36, 21.91], [-6.07, -10.36, 23.74], [-4.16, -8.35, 23.73], [-8.29, -8.28, 6.51], [-6.22, -6.22, 6.61], [-8.29, -8.29, 8.55], [-6.22, -8.29, 8.56], [-8.29, -6.21, 8.56], [-6.22, -6.22, 10.5], [-8.29, -8.28, 10.62], [-6.22, -6.22, 13.12], [-8.29, -8.29, 13.24], [-6.22, -6.22, 15.19], [-8.29, -6.22, 15.19], [-6.22, -8.29, 15.19], [-4.14, -4.14, 17.14], [-6.22, -6.22, 17.26], [-8.3, -8.28, 19.78], [-6.23, -6.21, 19.88], [-8.27, -8.3, 21.86], [-6.22, -8.3, 21.73], [-8.29, -6.21, 21.92], [-6.15, -6.35, 23.71], [-4.23, -4.25, 23.93], [-8.29, -4.14, 6.51], [-6.22, -2.07, 6.61], [-8.29, -4.14, 8.55], [-6.22, -4.14, 8.56], [-8.29, -2.07, 8.56], [-6.22, -2.07, 10.5], [-8.29, -4.14, 10.62], [-6.22, -2.07, 13.12], [-8.29, -4.14, 13.24], [-6.22, -2.07, 15.19], [-8.29, -2.07, 15.19], [-6.22, -4.14, 15.19], [-4.14, 0.0, 17.14], [-6.22, -2.07, 17.26], [-8.31, -4.15, 19.81], [-6.22, -2.07, 19.89], [-8.29, -4.15, 21.88], [-6.22, -4.16, 21.82], [-8.28, -2.05, 21.85], [-6.22, -2.04, 23.71], [-4.12, -0.15, 23.96], [-4.15, -12.43, 6.51], [-10.36, -10.36, 6.61], [-4.15, -12.43, 8.55], [-10.36, -12.43, 8.56], [-4.15, -10.36, 8.56], [-10.36, -10.36, 10.5], [-4.14, -12.43, 10.62], [-10.36, -10.36, 13.12], [-4.14, -12.43, 13.24], [-10.36, -10.36, 15.19], [-4.14, -10.36, 15.19], [-10.36, -12.43, 15.19], [-8.29, -8.29, 17.14], [-10.36, -10.36, 17.26], [-4.09, -12.49, 19.71], [-10.3, -10.36, 19.88], [-4.11, -12.42, 21.74], [-10.31, -12.44, 21.86], [-4.1, -10.36, 21.64], [-10.42, -10.36, 23.89], [-8.19, -8.26, 23.98], [-4.15, -8.28, 6.51], [-2.07, -6.22, 6.61], [-4.15, -8.29, 8.55], [-2.07, -8.29, 8.56], [-4.15, -6.21, 8.56], [-2.08, -6.22, 10.5], [-4.14, -8.28, 10.62], [-2.07, -6.22, 13.12], [-4.14, -8.29, 13.24], [-2.07, -6.22, 15.19], [-4.14, -6.22, 15.19], [-10.36, -8.29, 15.19], [-8.29, -4.14, 17.14], [-2.07, -6.22, 17.26], [-4.09, -8.23, 19.71], [-2.04, -6.21, 19.9], [-4.11, -8.3, 21.74], [-10.31, -8.28, 21.86], [-4.11, -6.21, 21.78], [-2.12, -6.36, 23.89], [-8.27, -3.99, 23.96], [-4.15, -4.14, 6.51], [-2.07, -2.07, 6.61], [-4.15, -4.14, 8.55], [-2.07, -4.14, 8.56], [-4.15, -2.07, 8.56], [-2.08, -2.07, 10.5], [-4.14, -4.14, 10.62], [-2.07, -2.07, 13.12], [-4.14, -4.14, 13.24], [-2.07, -2.07, 15.19], [-4.14, -2.07, 15.19], [-2.07, -4.14, 15.19], [0.0, 0.0, 17.14], [-2.07, -2.07, 17.26], [-4.13, -4.12, 19.76], [-2.07, -2.08, 19.89], [-4.15, -4.17, 21.83], [-2.08, -4.14, 21.9], [-4.14, -2.1, 21.85], [-2.08, -2.1, 23.71], [-4.23, -16.47, 23.93], [-8.29, -16.57, 6.51], [-6.22, -14.5, 6.61], [-8.29, -16.57, 8.55], [-6.22, -16.57, 8.56], [-8.29, -14.5, 8.56], [-6.22, -14.5, 10.5], [-8.29, -16.57, 10.62], [-6.22, -14.5, 13.12], [-8.29, -16.58, 13.24], [-6.22, -14.5, 15.19], [-8.29, -14.5, 15.19], [-6.22, -16.58, 15.19], [-4.14, -12.43, 17.14], [-6.22, -14.5, 17.26], [-4.17, -0.0, 19.81], [-6.23, -14.51, 19.88], [-8.29, -16.57, 21.88], [-6.22, -16.57, 21.82], [-8.29, -14.51, 21.92], [-6.15, -14.38, 23.71], [-4.16, -12.38, 23.73], [-4.15, -16.57, 6.51], [-10.36, -14.5, 6.61], [-4.15, -16.57, 8.55], [-10.36, -16.57, 8.56], [-4.15, -14.5, 8.56], [-10.36, -14.5, 10.5], [-4.14, -16.57, 10.62], [-10.36, -14.5, 13.12], [-12.43, -16.58, 13.24], [-10.36, -14.5, 15.19], [-4.14, -14.5, 15.19], [-10.36, -16.58, 15.19], [-8.29, -12.43, 17.14], [-10.36, -14.5, 17.26], [-8.27, -0.03, 19.76], [-10.33, -14.51, 19.9], [-4.15, -16.55, 21.83], [-6.22, -0.0, 21.9], [-4.11, -14.51, 21.78], [-10.41, -14.37, 23.89], [-8.19, -12.46, 23.98], [-2.43, -3.26, 47.28], [-3.82, -0.9, 46.75], [-1.05, -0.9, 44.66], [-2.44, -3.26, 42.68], [-3.82, -0.9, 41.8], [-2.43, -3.26, 39.79], [-3.82, -0.89, 38.9], [-1.06, -0.9, 36.9], [-2.44, -3.26, 34.9], [-3.82, -0.9, 34.01], [-2.43, -3.26, 32.0], [-3.82, -0.89, 31.12], [-1.06, -0.87, 29.2], [-2.43, -2.96, 27.06], [-4.06, -0.39, 25.96], [-6.58, -5.63, 47.28], [-7.96, -3.27, 46.75], [-5.19, -3.26, 44.66], [-6.58, -5.63, 42.68], [-7.97, -3.26, 41.8], [-6.58, -5.63, 39.79], [-7.96, -3.26, 38.9], [-5.2, -3.26, 36.9], [-6.58, -5.63, 34.9], [-7.97, -3.26, 34.01], [-6.58, -5.63, 32.0], [-7.96, -3.26, 31.12], [-5.21, -3.29, 29.2], [-6.62, -5.73, 27.06], [-8.2, -3.77, 25.96], [-6.58, -10.37, 47.28], [-7.96, -8.0, 46.75], [-5.19, -8.0, 44.66], [-6.58, -10.37, 42.68], [-7.97, -8.0, 41.8], [-6.58, -10.37, 39.79], [-7.96, -8.0, 38.9], [-5.2, -8.0, 36.9], [-6.58, -10.37, 34.9], [-7.97, -8.0, 34.01], [-6.58, -10.37, 32.0], [-7.96, -8.0, 31.12], [-5.2, -7.93, 29.12], [-6.59, -10.37, 27.16], [-8.08, -8.2, 26.02], [-2.43, -8.0, 47.28], [-3.82, -5.63, 46.75], [-9.34, -5.63, 44.66], [-2.44, -8.0, 42.68], [-3.82, -5.63, 41.8], [-2.43, -8.0, 39.79], [-3.82, -5.63, 38.9], [-9.34, -5.63, 36.9], [-2.44, -8.0, 34.9], [-3.82, -5.63, 34.01], [-2.43, -8.0, 32.0], [-3.82, -5.63, 31.12], [-9.4, -5.64, 29.05], [-2.42, -7.98, 27.05], [-4.4, -4.38, 25.88], [-6.58, -15.1, 47.28], [-7.96, -12.74, 46.75], [-5.19, -12.74, 44.66], [-6.58, -15.1, 42.68], [-7.97, -12.74, 41.8], [-6.58, -15.1, 39.79], [-7.96, -12.73, 38.9], [-5.2, -12.74, 36.9], [-6.58, -15.1, 34.9], [-7.97, -12.74, 34.01], [-6.58, -15.1, 32.0], [-7.96, -12.73, 31.12], [-5.2, -12.81, 29.12], [-6.62, -15.0, 27.06], [-8.08, -12.53, 26.02], [-10.72, -12.73, 47.28], [-3.82, -10.37, 46.75], [-9.34, -10.37, 44.66], [-10.72, -12.73, 42.68], [-3.82, -10.37, 41.8], [-10.72, -12.73, 39.79], [-3.82, -10.37, 38.9], [-9.34, -10.37, 36.9], [-10.72, -12.73, 34.9], [-3.82, -10.37, 34.01], [-10.72, -12.73, 32.0], [-3.82, -10.37, 31.12], [-9.28, -10.37, 29.14], [-10.71, -12.76, 27.05], [-3.81, -10.37, 27.0], [-6.58, -0.89, 47.28], [-12.11, -15.1, 46.75], [-9.34, -15.1, 44.66], [-6.58, -0.9, 42.68], [-12.11, -15.1, 41.8], [-6.58, -0.9, 39.79], [-12.11, -15.1, 38.9], [-9.34, -15.1, 36.9], [-6.58, -0.9, 34.9], [-12.11, -15.1, 34.01], [-6.58, -0.9, 32.0], [-12.11, -15.1, 31.12], [-9.4, -15.09, 29.06], [-6.57, -1.2, 27.06], [-4.39, -16.34, 25.88]], "largest_force_eV_per_A": 0.049}, "notes_on_the_results": {"warnings": ["The joined cell has rearranged, moving an atom of Mg in SrMg₂Sb₂ by 1.4 Å, and another search could end elsewhere."]}, "run_times": ["structure search with the learned potential PET-MAD and D3 (273 atoms): 766 s on 16 vCPUs (AMD EPYC).", "r²SCAN+rVV10 potentials and edges of a bulk crystal in our DFT code, 2 runs (5 to 7 atoms): 5 to 6 s each on 16 vCPUs (AMD EPYC).", "HSE06 band edges of a bulk crystal in our DFT code, 2 runs (5 to 7 atoms): 8 to 12 s each on 16 vCPUs (AMD EPYC, Intel Xeon).", "r²SCAN+rVV10 relaxation of a slab in our DFT code (273 atoms): 2,018 s on 60 vCPUs (AMD EPYC).", "r²SCAN+rVV10 single point of a slab in our DFT code (273 atoms): 697 s on 60 vCPUs (AMD EPYC).", "r²SCAN+rVV10 relaxation of a slab in our DFT code, 2 runs (105 to 168 atoms): 82 to 126 s each on 16 vCPUs (AMD EPYC).", "r²SCAN+rVV10 single point of a slab in our DFT code, 2 runs (105 to 168 atoms): 122 to 250 s each on 16 vCPUs (AMD EPYC, Intel Xeon).", "r²SCAN+rVV10 relaxation of a slab in our DFT code, with no result as it stopped with an error, 2 runs: 476 to 542 s each on 16 vCPUs (AMD EPYC)."]}